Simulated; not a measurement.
{"formula": "Ta2O3(SO3)2", "space_group": "P2_1/c", "property": "elastic stiffness", "method": {"name": "r²SCAN, from the stresses under strains of about 1% with the atoms relaxed, at 0 K", "program": "dft", "known_error": "In our tests of r²SCAN on semiconductors and insulators without moments, the bulk modulus was typically 6% from the measured one (167 crystals), and the shear modulus 4%, mostly too high (57)."}, "notes": ["The constants are the independent ones, in Voigt's notation, with x along a and y in the plane of a and b.", "The first three moduli are a polycrystal's, as Hill's means of Reuss's and Voigt's bounds, and they give the sound speeds and the Debye temperature. The hydrostatic bulk modulus is a single crystal's, in the limit of zero pressure. The minimum conductivity is Cahill's estimate of what vibrations alone would carry in the same solid fully disordered, at high temperature, and isn't the crystal's.", "An elastically stable crystal can still have unstable vibrations.", "The values leave out spin–orbit coupling.", "The remaining notes are on the crystal's structure and ground state.", "The gap in r²SCAN is typically 20 to 30% too narrow, by our tests."], "structure": {"cell": {"a": 7.218, "b": 7.39, "c": 14.059, "beta": 103.8}, "sites": [["Ta", "4e", 0.0543, 0.2046, 0.9309], ["Ta", "4e", 0.3756, 0.0014, 0.6045], ["S", "4e", 0.1539, 0.6027, 0.81], ["S", "4e", 0.4351, 0.0714, 0.8416], ["O", "2a", 0, 0, 0], ["O", "2d", 0.5, 0, 0.5], ["O", "4e", 0.0862, 0.5875, 0.6979], ["O", "4e", 0.1258, 0.0901, 0.3449], ["O", "4e", 0.1626, 0.6594, 0.06], ["O", "4e", 0.2235, 0.1988, 0.5451], ["O", "4e", 0.2887, 0.065, 0.9035], ["O", "4e", 0.3106, 0.0436, 0.7352], ["O", "4e", 0.3711, 0.6242, 0.8225], ["O", "4e", 0.4862, 0.2288, 0.3389]], "relaxed_in": "r²SCAN", "starting_structure": "a guess, made by putting other elements into another crystal's structure, and relaxing or resizing it with learned potentials"}, "values": {"bulk_modulus_GPa": 72.9, "shear_modulus_GPa": 38.8, "young_modulus_GPa": 98.9, "poisson_ratio": 0.27, "elastically_stable": true, "elastic_constants_GPa": {"C11": 122, "C12": 51.6, "C13": 52.9, "C22": 98.9, "C23": 57.3, "C33": 114, "C44": 53.2, "C55": 58.5, "C66": 34.8, "C15": -1.4, "C25": -1.2, "C35": -2.3, "C46": 1.2}, "density_g_per_cm3": 5.2, "hydrostatic_bulk_modulus_GPa": 72.7, "bulk_modulus_bounds_GPa": [72.7, 73.2], "shear_modulus_bounds_GPa": [36.7, 40.8], "universal_anisotropy_index": 0.56, "bulk_over_shear_modulus": 1.88, "young_moduli_along_x_y_z_GPa": [88.5, 63.7, 75.2], "linear_compressibilities_along_x_y_z_per_TPa": [4.05, 5.65, 4.06], "longitudinal_sound_speed_km_per_s": 4.9, "transverse_sound_speed_km_per_s": 2.73, "mean_sound_speed_km_per_s": 3.04, "debye_temperature_K": 376, "minimum_lattice_thermal_conductivity_W_per_m_K": 0.99}, "ground_state": {"method": "r²SCAN", "program": "dft", "energy_above_hull_meV_per_atom": 0, "magnetic_order": "none"}, "run_times": {"this_property": ["r²SCAN relaxation in a fixed cell for the elastic constants, 9 runs (52 atoms, 24 k-points): from 43 s (4 steps) to 2.2 min (8 steps) on 16 vCPUs (Intel Xeon), summing to 10 min."]}}